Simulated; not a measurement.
{"property": "nucleation of a metal on a surface: a small cluster, flat against heaped", "metal": "Ru", "atoms": 4, "substrate": "monolayer MoSe₂", "series": ["Ru clusters on monolayer MoSe₂, by the number of atoms", "Clusters of 4 atoms on monolayer MoSe₂, by the metal", "Clusters of 4 Ru atoms, by the substrate"], "slab": "It's one free-standing layer. Its cell has 48 atoms.", "method": "Plane-wave PAW DFT, with a dipole correction, a 2×2 k-mesh and 0.03 eV of Gaussian smearing, from which the energies are extrapolated to none. r²SCAN+rVV10 (cutoff 450 eV) chose the structures. PBEsol (420 eV) and rev-vdW-DF2 (420 eV) relaxed those again wherever they give a value, with no wider search. Each of these has its own lattice constant. HSE06+D3(BJ) (420 eV) gives single points on r²SCAN+rVV10's structures. In the DFT code each final energy had a search for lower electronic states with collinear spins, which doesn't try every magnetic order. There is no spin–orbit, zero-point or thermal term, and no vibrations were calculated. The free atom is in each method's lowest state, which needn't be the real atom's.", "search": "The learned potentials PET-MAD-S v1.6.0 and PET-OMat-S v1.0.0 (with D3) and a third one relaxed 450 random, grown and altered starts, and any that split or came within 4.3 Å of its periodic image was dropped. r²SCAN+rVV10 at 450 eV on a 1×1 k-mesh shifted off Γ began to relax 19 of their low structures, and went on with 6, of which 3 had the full settings. A potential also chose some of the relaxations' steps, but every structure here ends on DFT's own forces (at most 0.06 eV/Å, or 0.08 in the other relaxed methods).", "definitions": "A cluster is heaped if an atom sits on top of others, or stands over 1.2 Å above one and clearly further from the slab, so an upright one counts. Any other is called flat, and can be tilted, puckered or even three-dimensional. Either may be a saddle. One under which a bond of the slab has parted counts apart, as reacted. Reactions, alloying and defects weren't searched for. But for their difference, the energies are of the lower of flat and heaped, and a positive binding is a gain.", "known_errors": "This method missed our own marks against measurements. In r²SCAN+rVV10, dimers' binding on metals had a median error of 47% (0.09 eV; always guessing the measured median gives 34%), too strong in 6 of 14, with the right sign in 10 of 11 changes over 0.1 eV. Lone atoms' binding, nearly all on metals, had a median error of 26% (0.53 eV; always guessing the measured median gives 15%), too strong in 21 of 26, with the right sign in 48 of 62 changes over 0.1 eV. Whether the flat cluster of six is the lower gave the observed wetting in 50 of 59 pairs, and wrongly said 'wets' in 9 and 'does not wet' in 0, while guessing that metals alone are wetted gets 50. No nitride, silica or passivated face was among these. A search of twice the effort from another seed, on 25 random pairs of this sort, ended over 0.1 eV lower for 8 of 129 structures and as much higher for 1 (by at most 1.2 eV, or 11% of that one's binding against free atoms). It found 6 forms that the first hadn't, and missed 3. With a denser mesh (and a metal one layer thicker) or a wider sheet, the binding per atom of 12 clusters of four against free atoms moved by at most 0.09 eV (2%). Heaped less flat moved by at most 0.11 eV (10% of its mean size), but for one case whose new search missed the lowest heap, by 2.0 eV.", "doubts": ["Some of these results are doubtful; see the notes after them."], "note": "Its flat form's atoms differ in height by 0.9 Å, so that form isn't a level layer.", "energies_eV": {"heaped less flat, for the whole cluster (positive if flat is lower)": {"r²SCAN+rVV10": -0.95, "PBEsol": -1.06, "rev-vdW-DF2": -0.99, "HSE06+D3(BJ)": -0.71}, "binding per atom, against lone adatoms": {"r²SCAN+rVV10": 1.16, "PBEsol": 1.37, "rev-vdW-DF2": 1.35, "HSE06+D3(BJ)": 0.76}, "binding of the last atom, against a lone adatom": {"r²SCAN+rVV10": 2.3, "PBEsol": 2.46, "rev-vdW-DF2": 2.62}, "energy per atom over the bulk metal": {"r²SCAN+rVV10": 3.06, "PBEsol": 3.06, "rev-vdW-DF2": 3.01}, "binding per atom, against free atoms": {"r²SCAN+rVV10": 3.61, "PBEsol": 4.71, "rev-vdW-DF2": 4.15, "HSE06+D3(BJ)": 3.14}, "binding against two clusters, of 2 and 2 atoms": {"r²SCAN+rVV10": 3.55, "PBEsol": 4.59, "rev-vdW-DF2": 4.2, "HSE06+D3(BJ)": 2.37}}, "agreement_on_the_sign": {"heaped less flat, for the whole cluster (positive if flat is lower)": "all 4 methods agree", "binding per atom, against lone adatoms": "all 4 methods agree"}, "structures_in_r²SCAN+rVV10": {"surface_cell_ang": [[13.22, 0.0], [6.61, 11.44]], "flat": {"shape": "planar", "raised_atoms": 0, "distances_between_neighbours_ang": [2.27, 2.36, 2.36, 2.77], "each_atom's_nearest_in_the_slab_ang": ["Se 2.27, Se 2.47, Se 2.56", "Se 2.67", "Se 2.26, Se 2.47, Se 2.56", "Se 2.69, Se 3.09"], "heights_over_the_clean_slab's_highest_atom_but_H_ang": [1.35, 2.25, 1.35, 2.27], "largest_move_of_a_slab_atom_but_H_ang": 0.27, "bader_charge_e": 0.5, "atoms'_Hirshfeld_moments_muB": [-0.1, 1.9, 0.0, 1.9], "moment_of_the_cell_muB": 4.0, "highest_filled_and_lowest_empty_level_on_the_mesh_from_the_vacuum_eV": [-4.5, -4.08], "binding_within_the_cluster_lifted_off_and_frozen_eV": 9.25, "binding_of_that_frozen_cluster_to_the_slab_eV": 4.25, "distance_to_its_periodic_image_ang": 10.2, "atoms_from_its_middle_ang": ["Ru 1.63 -0.66 -0.45", "Ru -0.37 -1.52 0.45", "Ru 0.24 1.74 -0.46", "Ru -1.50 0.44 0.46"], "nearest_slab_atoms_ang": ["Se 0.24 0.14 -2.06", "Se -1.35 3.08 -1.77", "Se 1.99 -2.72 -1.77", "Se 3.66 0.21 -1.75", "Se 2.01 3.06 -1.75", "Se -1.32 -2.65 -1.78", "Se -2.95 0.18 -1.78", "Mo 0.34 2.16 -3.52", "Mo 2.04 -0.79 -3.52"]}, "heaped": {"shape": "three-dimensional", "raised_atoms": 1, "distances_between_neighbours_ang": [2.42, 2.42, 2.42, 2.63, 2.63, 2.63], "each_atom's_nearest_in_the_slab_ang": ["Se 3.64", "Se 2.32, Se 2.51, Se 2.51", "Se 2.32, Se 2.51, Se 2.51", "Se 2.32, Se 2.51, Se 2.51"], "heights_over_the_clean_slab's_highest_atom_but_H_ang": [3.25, 1.36, 1.36, 1.36], "largest_move_of_a_slab_atom_but_H_ang": 0.39, "bader_charge_e": 0.43, "atoms'_Hirshfeld_moments_muB": [1.5, 0.0, 0.0, 0.0], "moment_of_the_cell_muB": 2.0, "highest_filled_and_lowest_empty_level_on_the_mesh_from_the_vacuum_eV": [-4.46, -3.77], "binding_within_the_cluster_lifted_off_and_frozen_eV": 10.01, "binding_of_that_frozen_cluster_to_the_slab_eV": 4.43, "distance_to_its_periodic_image_ang": 10.6, "atoms_from_its_middle_ang": ["Ru 0.00 0.00 1.41", "Ru 1.31 -0.76 -0.47", "Ru -1.31 -0.76 -0.47", "Ru 0.00 1.52 -0.47"], "nearest_slab_atoms_ang": ["Se 0.00 0.00 -2.22", "Se 1.66 2.87 -1.78", "Se 3.31 0.00 -1.78", "Se -1.66 2.87 -1.78", "Se -3.32 0.00 -1.78", "Se 1.66 -2.87 -1.78", "Se -1.66 -2.87 -1.78", "Mo 0.00 2.01 -3.59", "Mo 1.74 -1.00 -3.59", "Mo -1.74 -1.01 -3.59"]}}, "states_in_HSE06+D3(BJ)": {"flat": {"moment_of_the_cell_muB": 4.0, "highest_filled_and_lowest_empty_level_on_the_mesh_from_the_vacuum_eV": [-4.67, -3.69]}, "heaped": {"moment_of_the_cell_muB": 2.0, "highest_filled_and_lowest_empty_level_on_the_mesh_from_the_vacuum_eV": [-4.7, -3.53]}, "clean slab": {"band_edges_from_the_vacuum_on_a_3x3_mesh_through_Gamma_eV": [-5.72, -3.81]}, "D3's_part_of_heaped_less_flat_which_can_jump_with_coordination_eV": 0.19}, "lone_adatom": {"binding_against_the_free_atom_eV": {"r²SCAN+rVV10": 2.46, "PBEsol": 3.34, "rev-vdW-DF2": 2.8, "HSE06+D3(BJ)": 2.38}, "in_r²SCAN+rVV10": {"each_atom's_nearest_in_the_slab_ang": ["Se 2.35, Se 2.35, Se 2.35"], "heights_over_the_clean_slab's_highest_atom_but_H_ang": [1.21], "largest_move_of_a_slab_atom_but_H_ang": 0.2, "bader_charge_e": 0.23, "atoms'_Hirshfeld_moments_muB": [1.4], "moment_of_the_cell_muB": 2.0, "highest_filled_and_lowest_empty_level_on_the_mesh_from_the_vacuum_eV": [-4.85, -4.07]}}, "free_atom's_unpaired_electrons": {"r²SCAN+rVV10": 4.0, "PBEsol": 4.0, "rev-vdW-DF2": 4.0, "HSE06+D3(BJ)": 4.0}, "bulk_metal_cohesive_energy_eV": {"r²SCAN+rVV10": 6.67, "PBEsol": 7.77, "rev-vdW-DF2": 7.16}, "clean_slab_in_r²SCAN+rVV10": {"band_edges_from_the_vacuum_on_a_3x3_mesh_through_Gamma_eV": [-5.58, -4.01]}, "other_runs": "Those of the lone adatom, the clean slab and the other references are in this pair's record of two atoms, and each smaller cluster's in its own.", "notes_on_the_results": {"doubts": ["With 2 Ru a reacted structure lies lower in r²SCAN+rVV10, so the intact ones that the energies use are only metastable.", "The program questioned the state or energy of the flat cluster in HSE06+D3(BJ) (dispersion_reference_change)."]}, "run_times": ["relaxations with a learned potential, and not DFT, 5 runs (52 atoms): 1 to 15 s each on one shared H100.", "search for a cluster's structures on the learned potential PET-MAD-S v1.6.0 (52 atoms): 193 s on 8 vCPUs (Intel Xeon).", "search for a cluster's structures on the learned potential PET-OMat-S v1.0.0 (52 atoms): 151 s on 8 vCPUs (Intel Xeon).", "r²SCAN+rVV10 points of a first look at a cluster, in the DFT code, 10 runs (52 atoms): 285 to 891 s each on 8 vCPUs (AMD EPYC, AMD EPYC 9755, Intel Xeon).", "r²SCAN+rVV10 points of a first look at a cluster (first steps chosen on PET-MAD-S v1.6.0, corrected to them), in the DFT code, 7 runs (52 atoms): 249 to 2,816 s each on 8 vCPUs (AMD EPYC, AMD EPYC 9755, Intel Xeon).", "r²SCAN+rVV10 points of a first look at a cluster (first steps chosen on PET-OMat-S v1.0.0, corrected to them), in the DFT code, 2 runs (52 atoms): 254 to 920 s each on 8 vCPUs (AMD EPYC, Intel Xeon).", "r²SCAN+rVV10 points that relax a cluster, in the DFT code, 3 runs (52 atoms): 179 to 742 s each on 8 vCPUs (Intel Xeon).", "r²SCAN+rVV10 points that relax a cluster (first steps chosen on PET-MAD-S v1.6.0, corrected to them), in the DFT code, 2 runs (52 atoms): 190 to 1,781 s each on 8 vCPUs (Intel Xeon).", "r²SCAN+rVV10 points that relax a cluster (first steps chosen on PET-OMat-S v1.0.0, corrected to them), in the DFT code (52 atoms): 615 s on 8 vCPUs (Intel Xeon).", "r²SCAN+rVV10 points that relax a cluster, with the search for lower states, in the DFT code, 2 runs (52 atoms): 487 to 1,413 s each on 16 vCPUs (Intel Xeon).", "r²SCAN+rVV10 points that relax a cluster, with the search for lower states (first steps chosen on PET-MAD-S v1.6.0, corrected to them), in the DFT code (52 atoms): 1,536 s on 16 vCPUs (Intel Xeon).", "PBEsol points that relax a cluster, with the search for lower states, in the DFT code, 2 runs (52 atoms): 364 to 935 s each on 16 vCPUs (Intel Xeon).", "rev-vdW-DF2 points that relax a cluster, with the search for lower states, in the DFT code, 2 runs (52 atoms): 151 to 632 s each on 16 vCPUs (AMD EPYC, Intel Xeon).", "HSE06+D3(BJ) single point of a cluster on its slab, with the search for lower states, in the DFT code, 2 runs (52 atoms): 117 to 146 s each on one H100.", "r²SCAN+rVV10 single points of a cluster lifted off its slab, with the search for lower states, in the DFT code, 2 runs (4 atoms): 489 to 809 s each on 8 vCPUs (AMD EPYC, Intel Xeon)."]}